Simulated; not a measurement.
{"material": "P-3m1 PdTe₂(0001) on Fdd2 TiP₂S₆(110)", "family": "metals on semiconductors and insulators", "design": {"substrate": "TiP2S6", "film": "PdTe2", "fit": 1}, "method": "One abrupt interface between two stoichiometric slabs in vacuum, at 0 K, with the film strained to the substrate. Indices are on the axes of each space group's standard setting. Each crystal was relaxed beforehand in r²SCAN+rVV10 in VASP. The learned potential PET-MAD ranked its faces and endings, and with D3 chose the arrangement, and but for magnetic metals and some other magnets set the film's thinning and inner displacements and each slab's far face, which DFT holds as they are. r²SCAN+rVV10 in our DFT code (PAW, 480 eV, dipole correction) relaxed up to 6 Å on each side of the interface, and the same atoms of each slab alone, for up to three pairs of endings. The values are those of the pair with the highest work of separation less the cost of its two cuts, which is the potential's less what the bare slabs gain in DFT. Band edges are those of the unstrained bulk crystals in HSE06, plus any spin–orbit shift from r²SCAN in VASP, lined up by the atoms' potentials in each slab's middle, and followed to the interface along any field there.", "check_against_measurements": {"summary": "The barriers were compared with published measurements on 249 pairs, whatever face was measured and with a pair's two barriers related by its measured gap, and were 0.45 eV off for electrons and 0.53 for holes (root mean square), with the largest misses on wide gaps. Their differences between two substrates under one metal beat predicting none, though for electrons only narrowly without the gaps of over 5 eV, but those between two metals on one substrate didn't: they were 0.44 eV off against 0.38, though 70% of those measured at 0.2 eV or more had the right sign. The works were compared with those of 62 pairs, mostly from liquid drops on ceramics or glass and then raised by 28% (the median by which the solid metals' calculated surface energies exceed their liquids' measured surface tensions), and were 0.76 J/m² too high on average, most of all on nitrides, SiC and diamond, and their differences were worse than predicting none (1.04 against 0.54 J/m²). The dipole is unchecked. Where two metals' barriers were calculated to differ by 0.65 eV or more, the measured difference was typically a third of that, so a ranking of metals is the calculation's, and may not hold in real contacts. The 25 electron barriers that were calculated at 0.6 eV or less, with 1.5 eV or more for holes, were 0.5 eV too low on average. About a fifth of the library was added after this comparison: most of its magnets, ordered alloys and semimetals, every crystal of over 24 atoms, and those with Pr, Nd or a noble gas. Eleven electron barriers with those metals, seven of them Cr's, were then 0.77 eV off, or 0.43 without Cr on BN, which was 2.2 eV too low. Three more were stopped unfinished.", "properties": {"electron barrier": {"bar": "missed, with an error in a change of substrate of 0.63 eV, against a bar of 0.40 and 1.31 for predicting no change", "least_change_taken_as_resolved": "0.65 eV"}, "hole barrier": {"bar": "missed, with an error in a change of substrate of 0.80 eV, against a bar of 0.40 and 1.71 for predicting no change", "least_change_taken_as_resolved": "0.8 eV"}}, "failed": {"a barrier's change between two metals on one substrate": "an error of 0.44 eV, against a bar of 0.40 and 0.38 for predicting no change", "work of separation": "an error in a change of 1.04 J/m², against a bar of 0.45 and 0.54 for predicting no change"}}, "known_limit": "Against measurements of liquid metals on crystals with a gap, this method's works of separation did worse than predicting no change. They are those of ideal, clean faces, and can be many times the measured ones, above all on diamond, SiC and nitrides. Our DFT code often warns that a k-mesh, which is shifted off Γ, lacks the crystal's symmetry. For 107 bulk crystals with that warning, the HSE06 gaps were within 0.1 eV of VASP's. Its effect on the slabs is untested.", "warnings": ["Nothing tests how far the two crystals would react in time, or whether this interface could be grown. Other faces, endings or oxygen contents can give very different values."], "caution": "Some of these results are doubtful; see the notes after them.", "substrate": {"formula": "TiP2S6", "space_group": "Fdd2", "lattice_lengths_A": [7.633, 11.07, 21.064], "face": "(110)", "cells_in_the_ending": 1, "outer_planes_before_relaxing": "S₂, S₄ at 0.4 Å, P at 0.8 Å, P at 1.6 Å (the cut goes through a plane of PS₆, and leaves it partly filled, with S₂)", "on_the_relaxed_bare_face": "each element's outermost atom lies at a depth of 0.0 Å for S, 0.6 Å for P and 1.7 Å for Ti", "hse06_gap_eV": 2.33, "r2scan_rvv10_gap_without_spin_orbit_coupling_eV": 1.57, "spin_orbit_coupling_included": false, "bare_ionisation_energy_eV": 7.2, "bare_electron_affinity_eV": 4.87}, "film": {"formula": "PdTe2", "space_group": "P-3m1", "lattice_lengths_A": [4.056, 4.056, 5.169], "face": "(0001)", "cells_in_the_ending": 1, "outer_planes_before_relaxing": "Te, Pd at 1.4 Å, Te at 2.7 Å", "on_the_relaxed_bare_face": "each element's outermost atom lies at a depth of 0.0 Å for Te and 1.4 Å for Pd", "note": "The lattice lengths are the unstrained crystal's, and the bare levels the strained film's.", "bare_work_function_eV": 4.86}, "fit": "10 cells of PdTe₂(0001) on 1 of TiP₂S₆(110), with [1-100] along [1-10], in 141.6 Å² and 198 atoms; the film is strained by +3.9% and −4.3% in the plane and +0.9% along its normal", "values": {"electron_barrier_eV": 0.6, "hole_barrier_eV": 1.73, "work_of_separation_J_per_m2": 0.24, "shortest_distance_across_A": 3.06, "interface_dipole_eV": -0.61}, "standard_errors": {}, "definitions": {"electron_barrier_eV": "The substrate's conduction edge less the Fermi level.", "hole_barrier_eV": "The Fermi level less the substrate's valence edge.", "work_of_separation_J_per_m2": "The energy to part the interface into two relaxed slabs, with the film still strained.", "shortest_distance_across_A": "The shortest distance between an atom of the substrate and one of the film.", "interface_dipole_eV": "How far joining raises the film's levels against the substrate's, from where a common vacuum level puts them."}, "search": ["the learned potential PET-MAD, with D3's dispersion, relaxed 32 placings, and has a work of separation of 0.26 J/m² for this one", "TiP₂S₆ ends, before relaxing and in one cell of its face, in S₂, S₄ at 0.4 Å, P at 0.8 Å, P at 1.6 Å (the cut goes through a plane of PS₆, and leaves it partly filled, with S₂)", "PdTe₂ ends, before relaxing and in one cell of its face, in Te, Pd at 1.4 Å, Te at 2.7 Å"], "other_endings": [], "bonding": "shortest distance across 3.06 Å (Te–S, the film's atom first); contacts within 1.17 times their covalent radii and 0.7 Å of both atoms' shortest: none", "structure": {"cell_A": [[6.723, 0.0, 0.0], [0.0, 21.064, 0.0], [0.0, 0.0, 48.0]], "symbols": "S S S S S S P P Ti Ti P P S S S S S S S S S S S S P P Ti Ti P P S S S S S S S S S S S S P P Ti Ti P P S S S S S S S S S S S S P P Ti Ti P P S S S S S S S S S S S S P P Ti Ti P P S S S S S S S S S S S S P P Ti Ti P P S S S S S S Te Pd Te Te Pd Te Te Pd Te Te Pd Te Te Pd Te Te Pd Te Te Pd Te Te Pd Te Te Pd Te Te Pd Te Te Pd Te Te Pd Te Te Pd Te Te Pd Te Te Pd Te Te Pd Te Te Pd Te Te Pd Te Te Pd Te Te Pd Te Te Pd Te Te Pd Te Te Pd Te Te Pd Te Te Pd Te Te Pd Te Te Pd Te Te Pd Te Te Pd Te Te Pd Te", "substrate_atoms": 108, "positions_from_the_learned_potential_A": [[5.02, 15.74, 6.56], [4.81, 12.39, 6.79], [1.91, 14.22, 6.81], [1.94, 10.34, 7.22], [4.95, 8.81, 7.28], [1.49, 6.89, 7.22], [3.81, 14.36, 7.13], [1.53, 8.69, 8.26], [4.11, 10.92, 8.27], [1.37, 6.15, 9.42], [6.11, 8.8, 8.91], [4.07, 14.11, 9.36], [3.35, 4.99, 10.0], [5.97, 7.07, 10.02], [2.46, 8.29, 10.01], [5.83, 10.48, 9.94], [6.04, 14.18, 9.92], [2.82, 1.65, 9.95], [3.13, 12.36, 9.9], [0.27, 4.04, 9.78], [0.05, 20.79, 10.09], [3.13, 19.42, 10.23], [6.52, 17.45, 10.24], [3.19, 15.63, 10.37], [2.09, 3.45, 10.46], [6.37, 19.18, 11.26], [1.94, 21.04, 11.6], [5.27, 15.76, 11.53], [4.25, 19.19, 11.9], [2.03, 3.41, 12.68], [0.65, 15.52, 12.86], [4.09, 17.45, 12.89], [0.74, 19.42, 12.95], [3.87, 20.79, 13.06], [3.99, 3.62, 13.12], [0.57, 12.19, 13.13], [1.15, 1.65, 13.18], [4.45, 14.15, 13.19], [4.57, 10.26, 13.25], [0.98, 8.89, 13.36], [4.35, 6.92, 13.41], [1.07, 4.99, 13.45], [6.41, 13.94, 13.63], [4.2, 8.67, 14.42], [6.5, 10.53, 14.73], [3.14, 5.26, 14.73], [2.08, 8.67, 15.03], [6.59, 13.94, 15.82], [5.21, 4.99, 16.0], [1.93, 6.92, 16.04], [5.3, 8.89, 16.1], [1.7, 10.26, 16.21], [1.83, 14.15, 16.26], [5.13, 1.65, 16.27], [5.71, 12.19, 16.32], [2.28, 3.62, 16.33], [2.41, 20.79, 16.39], [5.53, 19.42, 16.5], [2.18, 17.45, 16.56], [5.63, 15.52, 16.59], [4.24, 3.41, 16.77], [2.03, 19.21, 17.56], [4.33, 21.06, 17.87], [0.97, 15.79, 17.87], [6.64, 19.21, 18.17], [4.42, 3.41, 18.96], [3.04, 15.52, 19.14], [6.48, 17.45, 19.18], [3.13, 19.42, 19.24], [6.26, 20.79, 19.35], [6.38, 3.62, 19.4], [2.96, 12.19, 19.41], [3.54, 1.65, 19.47], [0.12, 14.15, 19.48], [0.24, 10.26, 19.53], [3.37, 8.89, 19.64], [0.02, 6.92, 19.7], [3.46, 4.99, 19.73], [2.08, 13.94, 19.91], [6.58, 8.67, 20.7], [2.17, 10.51, 20.99], [5.54, 5.26, 21.0], [4.46, 8.66, 21.33], [2.02, 13.97, 22.14], [0.92, 5.13, 22.26], [4.33, 6.91, 22.34], [0.97, 8.88, 22.37], [4.06, 10.25, 22.5], [3.85, 14.56, 22.81], [1.08, 1.83, 22.73], [1.3, 12.17, 22.65], [4.81, 3.6, 22.64], [5.05, 21.02, 22.61], [1.64, 18.87, 22.54], [4.88, 17.62, 22.47], [0.75, 15.5, 22.6], [0.04, 3.55, 23.14], [4.74, 19.31, 23.61], [0.06, 0.31, 24.24], [2.75, 16.66, 23.09], [2.62, 19.19, 24.28], [0.22, 3.71, 25.36], [2.68, 17.39, 25.29], [5.89, 19.32, 25.26], [2.19, 20.84, 25.36], [2.12, 3.72, 25.85], [5.98, 1.81, 25.75], [5.73, 5.17, 25.96], [3.13, 20.63, 41.44], [4.18, 18.52, 40.07], [1.88, 18.52, 38.71], [2.89, 20.63, 36.26], [3.96, 18.53, 34.88], [1.66, 18.52, 33.5], [2.64, 20.54, 31.11], [3.69, 18.48, 29.7], [1.36, 18.54, 28.37], [3.13, 3.77, 41.44], [4.18, 1.67, 40.07], [1.88, 1.67, 38.71], [2.89, 3.78, 36.26], [3.96, 1.68, 34.88], [1.66, 1.67, 33.5], [2.69, 3.81, 31.02], [3.71, 1.65, 29.78], [1.43, 1.64, 28.43], [6.5, 1.67, 41.44], [0.82, 20.63, 40.07], [5.24, 20.63, 38.71], [6.25, 1.68, 36.26], [0.59, 20.63, 34.88], [5.02, 20.63, 33.5], [6.04, 1.7, 31.06], [0.33, 20.61, 29.76], [4.73, 20.64, 28.41], [3.13, 7.99, 41.44], [4.18, 5.88, 40.07], [1.88, 5.88, 38.71], [2.89, 8.0, 36.26], [3.96, 5.89, 34.88], [1.66, 5.89, 33.5], [2.67, 8.01, 31.0], [3.73, 5.92, 29.66], [1.42, 5.9, 28.31], [6.5, 5.88, 41.44], [0.82, 3.77, 40.07], [5.24, 3.77, 38.71], [6.25, 5.89, 36.26], [0.59, 3.78, 34.88], [5.02, 3.78, 33.5], [6.06, 5.93, 31.03], [0.36, 3.8, 29.68], [4.74, 3.77, 28.35], [3.13, 12.2, 41.44], [4.18, 10.09, 40.07], [1.88, 10.09, 38.71], [2.89, 12.21, 36.26], [3.96, 10.1, 34.88], [1.66, 10.1, 33.5], [2.65, 12.2, 31.01], [3.72, 10.11, 29.65], [1.41, 10.1, 28.26], [6.5, 10.09, 41.44], [0.82, 7.99, 40.07], [5.24, 7.99, 38.71], [6.25, 10.1, 36.26], [0.59, 7.99, 34.88], [5.02, 7.99, 33.5], [6.01, 10.13, 31.03], [0.36, 8.02, 29.66], [4.78, 8.02, 28.27], [3.13, 16.41, 41.44], [4.18, 14.31, 40.07], [1.88, 14.31, 38.71], [2.89, 16.42, 36.26], [3.96, 14.31, 34.88], [1.66, 14.31, 33.5], [2.65, 16.36, 31.04], [3.71, 14.29, 29.65], [1.41, 14.31, 28.27], [6.5, 14.31, 41.44], [0.82, 12.2, 40.07], [5.24, 12.2, 38.71], [6.25, 14.32, 36.26], [0.59, 12.21, 34.88], [5.02, 12.21, 33.5], [6.01, 14.28, 31.02], [0.35, 12.2, 29.64], [4.77, 12.2, 28.26], [6.5, 18.52, 41.44], [0.82, 16.41, 40.07], [5.24, 16.41, 38.71], [6.25, 18.53, 36.26], [0.59, 16.42, 34.88], [5.02, 16.42, 33.5], [6.0, 18.46, 31.07], [0.34, 16.39, 29.68], [4.77, 16.4, 28.3]], "relaxed_positions_A": [[5.02, 15.74, 6.56], [4.81, 12.39, 6.79], [1.91, 14.22, 6.81], [1.94, 10.34, 7.22], [4.95, 8.81, 7.28], [1.49, 6.89, 7.22], [3.81, 14.36, 7.13], [1.53, 8.69, 8.26], [4.11, 10.92, 8.27], [1.37, 6.15, 9.42], [6.11, 8.8, 8.91], [4.07, 14.11, 9.36], [3.35, 4.99, 10.0], [5.97, 7.07, 10.02], [2.46, 8.29, 10.01], [5.83, 10.48, 9.94], [6.04, 14.18, 9.92], [2.82, 1.65, 9.95], [3.13, 12.36, 9.9], [0.27, 4.04, 9.78], [0.05, 20.79, 10.09], [3.13, 19.42, 10.23], [6.52, 17.45, 10.24], [3.19, 15.63, 10.37], [2.09, 3.45, 10.46], [6.37, 19.18, 11.26], [1.94, 21.04, 11.6], [5.27, 15.76, 11.53], [4.25, 19.19, 11.9], [2.03, 3.41, 12.68], [0.65, 15.52, 12.86], [4.09, 17.45, 12.89], [0.74, 19.42, 12.95], [3.87, 20.79, 13.06], [3.99, 3.62, 13.12], [0.57, 12.19, 13.13], [1.15, 1.65, 13.18], [4.45, 14.15, 13.19], [4.57, 10.26, 13.25], [0.98, 8.89, 13.36], [4.35, 6.92, 13.41], [1.07, 4.99, 13.45], [6.41, 13.94, 13.63], [4.2, 8.67, 14.42], [6.5, 10.53, 14.73], [3.14, 5.26, 14.73], [2.08, 8.67, 15.03], [6.59, 13.94, 15.82], [5.21, 4.99, 16.0], [1.93, 6.92, 16.04], [5.3, 8.89, 16.1], [1.7, 10.26, 16.21], [1.83, 14.15, 16.26], [5.13, 1.65, 16.27], [5.71, 12.19, 16.32], [2.28, 3.62, 16.33], [2.41, 20.79, 16.39], [5.53, 19.42, 16.5], [2.18, 17.45, 16.56], [5.63, 15.52, 16.59], [4.24, 3.41, 16.77], [2.03, 19.21, 17.56], [4.33, 21.06, 17.87], [0.97, 15.79, 17.87], [6.64, 19.21, 18.17], [4.42, 3.41, 18.96], [3.04, 15.52, 19.14], [6.48, 17.45, 19.18], [3.13, 19.42, 19.24], [6.26, 20.79, 19.35], [6.38, 3.62, 19.4], [2.96, 12.19, 19.41], [3.54, 1.65, 19.47], [0.12, 14.15, 19.48], [0.24, 10.26, 19.53], [3.37, 8.89, 19.64], [0.02, 6.92, 19.7], [3.46, 4.99, 19.73], [2.08, 13.94, 19.91], [6.58, 8.67, 20.7], [2.17, 10.52, 21.0], [5.55, 5.24, 21.03], [4.46, 8.66, 21.33], [2.05, 13.99, 22.14], [0.93, 5.11, 22.22], [4.32, 6.9, 22.34], [0.97, 8.89, 22.38], [4.06, 10.24, 22.51], [3.86, 14.58, 22.81], [1.06, 1.8, 22.68], [1.33, 12.17, 22.64], [4.81, 3.61, 22.65], [5.04, 21.03, 22.61], [1.62, 18.92, 22.58], [4.87, 17.63, 22.46], [0.76, 15.5, 22.58], [0.07, 3.54, 23.14], [4.73, 19.32, 23.62], [0.09, 0.29, 24.25], [2.73, 16.72, 23.07], [2.64, 19.2, 24.31], [0.27, 3.73, 25.35], [2.68, 17.4, 25.31], [5.9, 19.31, 25.28], [2.19, 20.86, 25.39], [2.17, 3.72, 25.81], [5.99, 1.81, 25.69], [5.77, 5.18, 25.91], [3.11, 20.62, 41.45], [4.16, 18.52, 40.08], [1.85, 18.52, 38.72], [2.86, 20.63, 36.27], [3.93, 18.52, 34.89], [1.63, 18.52, 33.51], [2.63, 20.56, 31.11], [3.7, 18.48, 29.71], [1.37, 18.52, 28.37], [3.11, 3.77, 41.45], [4.16, 1.67, 40.08], [1.85, 1.67, 38.72], [2.86, 3.78, 36.27], [3.93, 1.67, 34.89], [1.63, 1.67, 33.51], [2.68, 3.81, 31.04], [3.71, 1.65, 29.78], [1.43, 1.64, 28.42], [6.47, 1.67, 41.45], [0.79, 20.62, 40.08], [5.21, 20.62, 38.72], [6.22, 1.67, 36.27], [0.57, 20.63, 34.89], [4.99, 20.63, 33.51], [6.03, 1.69, 31.08], [0.33, 20.61, 29.76], [4.74, 20.62, 28.4], [3.11, 7.99, 41.45], [4.16, 5.88, 40.08], [1.85, 5.88, 38.72], [2.86, 7.99, 36.27], [3.93, 5.89, 34.89], [1.63, 5.88, 33.51], [2.65, 8.01, 31.01], [3.73, 5.92, 29.68], [1.43, 5.92, 28.33], [6.47, 5.88, 41.45], [0.79, 3.77, 40.08], [5.21, 3.77, 38.72], [6.22, 5.89, 36.27], [0.57, 3.78, 34.89], [4.99, 3.78, 33.51], [6.04, 5.93, 31.04], [0.37, 3.8, 29.7], [4.75, 3.75, 28.41], [3.11, 12.2, 41.45], [4.16, 10.09, 40.08], [1.85, 10.09, 38.72], [2.86, 12.21, 36.27], [3.93, 10.1, 34.89], [1.63, 10.1, 33.51], [2.64, 12.2, 31.02], [3.71, 10.11, 29.66], [1.41, 10.1, 28.27], [6.47, 10.09, 41.45], [0.79, 7.99, 40.08], [5.21, 7.98, 38.72], [6.22, 10.1, 36.27], [0.57, 7.99, 34.89], [4.99, 7.99, 33.51], [6.0, 10.13, 31.04], [0.35, 8.02, 29.67], [4.77, 8.02, 28.28], [3.11, 16.41, 41.45], [4.16, 14.3, 40.08], [1.85, 14.3, 38.72], [2.86, 16.42, 36.27], [3.93, 14.31, 34.89], [1.63, 14.31, 33.51], [2.65, 16.37, 31.05], [3.71, 14.29, 29.67], [1.41, 14.31, 28.28], [6.47, 14.3, 41.45], [0.79, 12.2, 40.08], [5.21, 12.2, 38.72], [6.22, 14.31, 36.27], [0.57, 12.2, 34.89], [4.99, 12.2, 33.51], [6.01, 14.28, 31.03], [0.35, 12.2, 29.66], [4.77, 12.2, 28.28], [6.47, 18.52, 41.45], [0.79, 16.41, 40.08], [5.21, 16.41, 38.72], [6.22, 18.53, 36.27], [0.57, 16.42, 34.89], [4.99, 16.42, 33.51], [5.99, 18.47, 31.08], [0.34, 16.39, 29.7], [4.78, 16.4, 28.31]], "largest_force_eV_per_A": 0.078}, "notes_on_the_results": {"warnings": ["The slab of TiP₂S₆ carries a field, by which its levels are put 0.21 eV lower at the interface than in its middle. The values are less sure for that.", "Alone, the slab of TiP₂S₆ has states deep in its gap, as a face that isn't fully reconstructed does. Its bare levels, the dipole and the work may therefore be far from a real surface's, and so may the line-up where the crystals hardly bond.", "The joined cell has rearranged, moving an atom of Ti in TiP₂S₆ by 1.6 Å, and another search could end elsewhere.", "Alone, the slab of TiP₂S₆ has rearranged, moving an atom of Ti by 1.5 Å, much as in the joined cell. Its bare levels are that slab's, and the work is measured against it."]}, "run_times": ["structure search with the learned potential PET-MAD and D3 (198 atoms): 473 s on 16 vCPUs (AMD EPYC).", "r²SCAN+rVV10 potentials and edges of a bulk crystal in our DFT code (18 atoms): 48 s on 16 vCPUs (Intel Xeon).", "HSE06 band edges of a bulk crystal in our DFT code (18 atoms): 22 s on 16 vCPUs (AMD EPYC).", "r²SCAN+rVV10 relaxation of a slab in our DFT code, 3 runs (90 to 198 atoms): 158 to 1,462 s each on 16 vCPUs (AMD EPYC).", "r²SCAN+rVV10 single point of a slab in our DFT code (198 atoms): 556 s on 60 vCPUs (Intel Xeon).", "r²SCAN+rVV10 single point of a slab in our DFT code, 2 runs (90 to 108 atoms): 138 to 175 s each on 16 vCPUs (AMD EPYC)."]}